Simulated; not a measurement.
{"property": "formation energy and charge levels of a defect in a 2D semiconductor or insulator", "host": "monolayer HfSe₂ (1T)", "formula": "HfSe2", "defect": "an interstitial of Se inside the layer", "symbol": "Se_i", "series": ["Interstitials in monolayer HfSe₂, with what is put in changing", "Monolayers with Se as an interstitial, with the host changing"], "method": "Plane-wave PAW DFT, on a free-standing monolayer that repeats only in its plane, with no symmetry and no vibrations. r²SCAN+rVV10 made 9 rough relaxations in a cell of 36 sites at one k-point, from different sites, and from the lowest neutral shapes among 120 relaxations in the learned potential PET-MAD and in another.", "no_result": "No interstitial was found, since from every start the neutral atom came out of the layer or displaced another. In the lowest of their ends: One Se lies 0.61 Å outwards and 1.18 Å sideways from a site of Se, with 1 Se at 2.35 Å and 2 Hf at 2.69 and 2.76 Å. From it, that site's other neighbours are 1 Hf at 4.11 Å. One Se lies 0.61 Å outwards and 1.18 Å sideways from a site of Se, with 1 Se at 2.35 Å and 2 Hf at 2.69 and 2.75 Å.", "run_times": ["r²SCAN+rVV10 single point (36 atoms): 17 s on 4 vCPUs (AMD EPYC).", "r²SCAN+rVV10 rough relaxations of the search, up to eight in turn, in the DFT code, 2 runs (37 atoms): 223 to 439 s each on 4 vCPUs (AMD EPYC).", "relaxations with a learned potential, and not DFT (37 atoms): 12 s on one shared H100.", "relaxations with the learned potential PET-MAD, and not DFT (37 atoms): 87 s on 16 vCPUs (AMD EPYC)."]}